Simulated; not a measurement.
{"formula": "NiGaCm3S7", "space_group": "P6_3", "property": "orbital make-up of the electronic states", "method": {"name": "r²SCAN, with Löwdin's projections of the states", "program": "our DFT code", "known_error": "In our tests on 61 crystals, our DFT code and VASP agreed within 0.05 eV on a centre and 1 point on a share nine times in ten, but another choice of orbitals often changes a share by 10 to 60% of itself, and typically moves a centre by 0.1 eV, or by 0.3 for an early metal's d and 0.7 for a metal's p."}, "notes": ["Our DFT code projects the states on free atoms' orbitals, made orthogonal by Löwdin's method, and our own script averages over energy, so counts and shares are approximate.", "A shell's centre is the mean energy of the middle 80% of its filled states, over all its element's atoms, and its marks are the means around their 10% and 90% points. Its count includes its share of the bonds, so a formally empty shell has one too.", "Energies are from the valence-band top, and states are counted down to −12 eV, or −17 for Ga 4s, Ga 4p, Cm 6d and S 3p. A shell may have gaps between its marks, so its centre is a mean and needn't be a level. Weight in a distant band can pull a mark far out, and the centre too.", "In reality the 5f states of Cm are much changed by spin–orbit coupling and by correlation, which are left out, so their figures are only a rough guide.", "The shares of the highest filled and the lowest empty state are means over any states that are degenerate with them. Those within 0.3 eV can differ, since a flatter band nearby can outweigh that state.", "The rest of the states lies in shells that aren't named, such as most elements' outer s, or in no orbital, as between the atoms. Most metals' empty p shells aren't projected on, so their neighbours' counts and shares take in part of that weight.", "The d shell of Cm is wide enough to take in part of the neighbours' states, so its weight in the filled states can be too high.", "The remaining notes are on the crystal's structure and ground state.", "Nearly all the compounds of Cm from which the hull is built are copies of like elements' compounds, so a missing competing phase is likelier than usual.", "r²SCAN can choose the wrong magnetic order, or give one to a crystal that really has none."], "caution": "The crystal's structure or ground state is in some doubt; see the notes after the results.", "structure": {"cell": {"a": 9.745, "c": 6.186}, "sites": [["Ni", "2a", 0, 0, 0], ["Ga", "2b", "1/3", "2/3", 0.0949], ["Cm", "6c", 0.1576, 0.7814, 0.6708], ["S", "2b", "1/3", "2/3", 0.4575], ["S", "6c", 0.0892, 0.5233, 0.9448], ["S", "6c", 0.099, 0.8706, 0.2601]], "relaxed_in": "r²SCAN", "starting_structure": "a guess, made by putting other elements into another crystal's structure, with its cell estimated from like compounds, by learned potentials and a fit to DFT's volumes"}, "values": {"filled_shells": {"Ni 3d": {"electrons_per_atom": 8.5, "centre_eV": -2.21, "lower_mark_eV": -4.2, "upper_mark_eV": -0.8}, "Ga 4s": {"electrons_per_atom": 0.9, "centre_eV": -7.79, "lower_mark_eV": -13.1, "upper_mark_eV": -4.1}, "Ga 4p": {"electrons_per_atom": 1.7, "centre_eV": null, "lower_mark_eV": null, "upper_mark_eV": -1.8}, "Cm 6d": {"electrons_per_atom": 1.9, "centre_eV": null, "lower_mark_eV": null, "upper_mark_eV": -1.1}, "Cm 5f": {"electrons_per_atom": 7.1, "centre_eV": -2.55, "lower_mark_eV": -3.0, "upper_mark_eV": -1.8}, "S 3p": {"electrons_per_atom": 4.6, "centre_eV": -2.41, "lower_mark_eV": -4.6, "upper_mark_eV": -0.7}}, "shares_within_0.3_eV_of_the_valence_band_top_percent": {"S 3p": 70, "Ni 3d": 18, "Cm 5f": 5, "Cm 6d": 4, "the rest": 3}, "shares_within_0.3_eV_of_the_conduction_band_bottom_percent": {"Ni 3d": 60, "S 3p": 22, "Cm 5f": 7, "Cm 6d": 6, "the rest": 4}, "shares_of_the_highest_filled_state_percent": {"S 3p": 74, "Ni 3d": 15, "Cm 5f": 5, "Cm 6d": 4, "the rest": 2}, "shares_of_the_lowest_empty_state_percent": {"Ni 3d": 62, "S 3p": 19, "Cm 6d": 8, "Cm 5f": 5, "the rest": 5}}, "ground_state": {"method": "r²SCAN", "program": "our DFT code", "energy_above_hull_meV_per_atom": 0, "magnetic_order": "antiferromagnetic"}, "notes_on_the_results": {"notes": ["Part of Ga 4p lies far down, among the s bands, which pull its lower mark down to −12.2 eV, and can pull its centre too, which comes out at −6.21 eV, so neither is given as a value.", "Part of Cm 6d lies far down, among the s bands, which pull its lower mark down to −12.2 eV, and can pull its centre too, which comes out at −4.21 eV, so neither is given as a value.", "The remaining notes are on the crystal's structure and ground state.", "Without a U, the gap in r²SCAN of a compound with moments on an open d shell can be several times too narrow."]}, "run_times": {"this_property": ["Our DFT code, r²SCAN single point with density of states (48 atoms, 36 k-points, 216-point k-mesh for the density of states, spin-polarised): 31 min on 16 vCPUs (Intel Xeon)."]}}